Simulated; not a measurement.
{"formula": "CaY2IrO6", "space_group": "P2_1/c", "property": "Bader charges", "method": {"name": "r²SCAN, with Bader's analysis of the density", "program": "our DFT code", "known_error": "In our tests on over 100 crystals, our DFT code's and VASP's mean charges of an element differed by 0.01 e in the median, and by about 0.3 e at most, in perchlorates, where our DFT code's match a calculation with all the electrons."}, "notes": ["A Bader charge is not an oxidation state: in a salt it's usually smaller, and in an alloy it also counts how the atoms share the space.", "Our own script averages the atoms' charges, and gives any maximum of the density on a bond between two like atoms of a non-metal or metalloid to those atoms.", "The values leave out spin–orbit coupling.", "The remaining notes are on the crystal's structure and ground state.", "The ground state's band edges weren't searched for again with spin–orbit coupling, so its gap with that may be too wide. The ground state's two gaps alone don't show whether spin–orbit coupling has inverted the bands.", "With spin–orbit coupling a gap in r²SCAN is usually too narrow, unless the bands are inverted, so it needn't be nearer the real one than the gap without.", "The magnetic orders were compared without spin–orbit coupling, which is strong on Ir, and can change which is lowest.", "r²SCAN can choose the wrong magnetic order, or give one to a crystal that really has none."], "caution": "The crystal's structure or ground state is in some doubt; see the notes after the results.", "values": {"mean_charges_e": {"Ca": 1.53, "Y": 2.23, "Ir": 1.73, "O": -1.29}, "mean_basin_volumes_Å3": {"Y": 12.7, "Ca": 10.7, "Ir": 12.2, "O": 13.0}}, "structure": {"cell": {"a": 5.459, "b": 5.807, "c": 9.692, "beta": 124.71}, "sites": [["Y", "4e", 0.2271, 0.0668, 0.7453], ["Ca", "2a", 0, 0, 0], ["Ir", "2d", 0.5, 0, 0.5], ["O", "4e", 0.1382, 0.1735, 0.4419], ["O", "4e", 0.259, 0.7077, 0.4232], ["O", "4e", 0.4094, 0.0745, 0.2667]], "relaxed_in": "r²SCAN", "starting_structure": "a guess, made by putting other elements into a known structure and scaling its cell"}, "ground_state": {"method": "r²SCAN", "program": "our DFT code", "energy_above_hull_meV_per_atom": 95, "magnetic_order": "antiferromagnetic", "kind_of_order_is_decided_in_this_method": false}, "notes_on_the_results": {"notes": ["The remaining notes are on the crystal's structure and ground state.", "The crystal's relaxation moved far from the starting structure.", "The magnetic order is undecided, since the lowest states are too close to rank with confidence.", "The gap depends on the order: in r²SCAN and on the same k-points, another state, with a net moment of 1.0 μB per formula unit, has a gap that is 0.19 eV narrower.", "Without a U, the gap in r²SCAN of a compound with moments on an open d shell can be several times too narrow.", "Spin–orbit coupling takes the ground state's largest spin moment from 0.48 to 0.17 μB."]}, "run_times": {"this_property": ["Our DFT code, r²SCAN single point with Bader charges (40 atoms, 200 k-points, spin-polarised): 3.3 min on 16 vCPUs (AMD EPYC)."]}}